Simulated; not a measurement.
{"title": "I dissolved in TiSi, between its sites and at its vacancies", "series": ["I in silicides, at vacancies", "I in silicides, between the sites", "Light impurities in TiSi, at Si vacancies", "Light impurities in TiSi, at Ti vacancies", "Light impurities in TiSi, between the sites"], "method": "Plane-wave PAW DFT in VASP 6.6.1, in a neutral periodic cell of the ideal crystal, of fixed size, with no spin–orbit coupling. The supercells have no spin, though PBEsol tested the guest's main structures for a moment. The learned potentials PET-MAD-S 1.6 and PET-OMat-S 1.0 proposed structures and shaped the optimiser's steps, and give none of the values. r²SCAN relaxed them with quicker settings: a coarse 2×2×2 k-mesh, a smearing of 0.2 eV, a cutoff of 400 eV, and softer PAW datasets, some with fewer semicore shells. Those also gave the guest's force constants, by central differences with the host held still. Its final energies are single points at 500 eV, with the recommended or harder datasets, on a 5×5×5 mesh in the coarse mesh's density (Harris's energy), extrapolated from a smearing of 0.1 eV to none. For those each structure was given any symmetry that it had within 0.1 Å, and stretched to those datasets' lattice, which was relaxed at 800 eV. r²SCAN+rVV10, PBEsol and RPBE gave single points at those structures on the coarse mesh, stretched to each one's own lattice (for r²SCAN+rVV10 only to first order, by the pressure), and take r²SCAN's correction for the mesh and its force constants. Each relaxed its own gases and elements.", "search": "Each potential relaxed the guest from starts all over the crystal and within 2.8 Å of each vacancy, and shook the lowest forms. Forms with a neighbour of another element in the vacancy, and the guest at that neighbour's site, were also sought. r²SCAN screened the unlike low ones by single points, and relaxed the likeliest. A lower form can be missed, and the guest meets no other defect or guest. Twenty random cases were searched again, harder and from another seed but with the same potentials. They gave no lower interstitial, and one trap that was 0.04 eV lower. ", "definitions": "A solution energy is that of putting one guest atom in the crystal, in the lowest form found, and is positive where that costs energy. It's static unless it has the zero-point energies, of the guest and the gas alone. At a vacancy the guest may take the empty site or lie beside it, and the removed atom joins its own pure element (diamond-cubic Si; hexagonal close-packed Ti), so those energies are lower in a crystal that is poor in that element, and the sites are not for one equilibrium. A binding energy is that gained when an interstitial guest meets a vacancy that is already there. A solubility is the guests per host atom in equilibrium with 1 bar of each named gas, for an ideal gas and guests that don't meet. Above about −2 it only says how far the guest's activity must fall for the solution to be dilute, and any compound that the guest forms with the host would cap it. Values at a temperature count the guest's own harmonic vibrations and its equivalent places, but not the host's vibrations, expansion, melting or changes of phase, which can be worth a decade or two. A relaxation volume is the defect's swelling of the crystal at a fixed shape: the rise in the cell's pressure times its volume, over the bulk modulus for an even scaling of the perfect crystal. A free crystal's can differ much where the crystal is anisotropic or its atoms shift under pressure, and a small one even in sign. The strain energy is roughly what the even swelling would release, and hasn't been taken off.", "known_errors": "We found no sound measurement for this sort of guest and host, so these values are unchecked. In tests, a still finer mesh moved solution and binding energies by up to 0.07 eV (6%) in eight cases, harder datasets at 600 eV by up to 0.04 eV (1%) in six, and a self-consistent density moved five solution energies by up to 0.03 eV (1%). Seventeen metals' vacancies were within 3% of a second program's. The fine mesh's own correction can be 0.6 eV (20 to 60%), so the other methods, which borrow it, aren't wholly independent. The cell's size wasn't tested. Relaxation volumes come from the coarse mesh, and were up to 12% off for five interstitials, and probably about 20% for copper's vacancy, though one doubtful test gave 50%.", "doubts": ["Some of these results are doubtful; see the notes after them."], "host": {"name": "TiSi", "structure": "FeB type", "space_group": "Pnma (62)", "r²SCAN lattice constants, Å": [6.513, 3.634, 4.994], "r²SCAN bulk modulus, under a uniform stretch with no relaxation, GPa": 155, "supercell": "96 sites, about 12 Å or more from their images", "formation energy, eV per atom": {"r²SCAN": -0.8, "r²SCAN+rVV10": -0.82, "PBEsol": -0.85, "RPBE": -0.74}, "r²SCAN mean Bader charges, e": {"Ti": 1.23, "Si": -1.23}}, "forms": {"as an interstitial": {"solution energy, eV": {"from I₂ gas": {"static": {"r²SCAN": 8.28, "r²SCAN+rVV10": 8.06, "PBEsol": 7.38, "RPBE": 8.03}, "with zero-point energies": {"r²SCAN": 8.3, "r²SCAN+rVV10": 8.08, "PBEsol": 7.4, "RPBE": 8.05}}, "from HI, leaving H₂": {"static": {"r²SCAN": 8.36, "r²SCAN+rVV10": 8.13, "PBEsol": 7.46, "RPBE": 8.07}, "with zero-point energies": {"r²SCAN": 8.38, "r²SCAN+rVV10": 8.15, "PBEsol": 7.48, "RPBE": 8.09}}}, "agreement": "r²SCAN, r²SCAN+rVV10, PBEsol and RPBE put the static solution energy from I₂ gas from 7.38 to 8.28 eV, a spread of 11% of r²SCAN's value.", "log₁₀ of the solubility in this form": {"under I₂": {"100 °C": {"r²SCAN": -117.3, "r²SCAN+rVV10": -114.3, "PBEsol": -105.1, "RPBE": -113.9}, "400 °C": {"r²SCAN": -67.2, "r²SCAN+rVV10": -65.5, "PBEsol": -60.4, "RPBE": -65.3}, "800 °C": {"r²SCAN": -43.9, "r²SCAN+rVV10": -42.8, "PBEsol": -39.6, "RPBE": -42.7}}, "under HI and H₂": {"100 °C": {"r²SCAN": -119.0, "r²SCAN+rVV10": -115.9, "PBEsol": -106.9, "RPBE": -115.1}, "400 °C": {"r²SCAN": -68.3, "r²SCAN+rVV10": -66.6, "PBEsol": -61.6, "RPBE": -66.2}, "800 °C": {"r²SCAN": -44.7, "r²SCAN+rVV10": -43.7, "PBEsol": -40.5, "RPBE": -43.4}}}, "r²SCAN's lowest form": {"form": "The guest is on a site of Si, 0.21 Å from its centre. An atom of Si (3.4 Å from the guest) lies off the sites, or shares one.", "guest's nearest atoms' distances, Å": {"Ti": [2.6, 2.63, 2.66, 2.67, 2.75, 2.81, 2.91], "Si": [2.74, 2.78, 3.3, 3.37]}, "guest's Bader charge, e": -0.98, "guest's Bader volume, Å³": 23.8, "quanta of the guest's vibrations, meV": [19, 21, 22], "relaxation volume, Å³": 30.8, "strain energy of the fixed cell, eV": 0.32, "atoms around the guest (x y z from it, Å)": "Ti -0.86 -0.05 2.46; Ti -1.81 1.90 -0.26; Ti 1.59 1.89 1.00; Ti -1.78 -1.97 -0.26; Si 0.67 1.99 -1.76; Ti 1.29 -2.10 1.21; Si 0.75 -2.04 -1.73; Ti -0.71 -0.05 -2.71; Ti 2.43 0.27 -1.58; Si -3.17 -0.04 0.91; Si 2.77 -1.83 -0.57; Si 3.36 -0.04 0.92"}, "other low forms": [{"static energy over that form, eV": {"r²SCAN": 0.12, "r²SCAN+rVV10": 0.11, "PBEsol": 0.1, "RPBE": 0.13}, "in r²SCAN": {"form": "The guest is on a site of Si, 0.24 Å from its centre. An atom of Si (4.7 Å from the guest) lies off the sites, or shares one.", "guest's nearest atoms' distances, Å": {"Ti": [2.56, 2.63, 2.63, 2.68, 2.71, 2.71, 2.8], "Si": [2.76, 2.76, 3.26]}, "guest's Bader charge, e": -1.02, "guest's Bader volume, Å³": 23.6, "quanta of the guest's vibrations, meV": [20, 22, 23], "relaxation volume, Å³": 30.2, "strain energy of the fixed cell, eV": 0.31, "atoms around the guest (x y z from it, Å)": "Ti -0.79 0.00 2.44; Ti -1.75 -1.95 -0.25; Ti -1.75 1.95 -0.25; Ti 2.22 0.00 -1.51; Ti 1.65 -1.90 0.99; Ti 1.65 1.90 0.99; Si 0.75 -2.01 -1.73; Si 0.75 2.01 -1.73; Ti -0.67 0.00 -2.72; Si -3.12 0.00 0.92"}}, {"static energy over that form, eV": {"r²SCAN": 0.13, "r²SCAN+rVV10": 0.14, "PBEsol": 0.12, "RPBE": 0.1}, "in r²SCAN": {"form": "The guest is on a site of Si, 0.1 Å from its centre. Site with no atom of its own within 0.7 Å: Si (2.5 Å from the guest). An atom of Si (3.0 Å from the guest) lies off the sites, or shares one. An atom of Si (3.1 Å from the guest) lies off the sites, or shares one.", "guest's nearest atoms' distances, Å": {"Ti": [2.63, 2.68, 2.68, 2.7, 2.72, 2.84, 2.9], "Si": [2.71, 2.98, 3.06, 3.37]}, "guest's Bader charge, e": -0.92, "guest's Bader volume, Å³": 24.0, "quanta of the guest's vibrations, meV": [19, 20, 22], "relaxation volume, Å³": 33.4, "strain energy of the fixed cell, eV": 0.38, "atoms around the guest (x y z from it, Å)": "Ti -0.88 0.00 2.48; Ti -1.83 -1.94 -0.20; Ti -1.85 1.93 -0.19; Ti 1.55 1.92 1.10; Si 0.72 2.05 -1.62; Ti 1.56 -1.93 1.12; Ti -0.84 0.37 -2.68; Ti 2.53 0.34 -1.38; Si 1.84 -1.91 -1.37; Si -0.35 -1.87 -2.39; Si -3.22 -0.02 0.98; Si 3.34 0.01 1.03"}}]}, "at the Si vacancy": {"lone vacancy's formation energy, eV": {"r²SCAN": 2.84, "r²SCAN+rVV10": 2.94, "PBEsol": 3.0, "RPBE": 2.55}, "solution energy, with the making of the vacancy, eV": {"from I₂ gas": {"static": {"r²SCAN": 4.44, "r²SCAN+rVV10": 4.22, "PBEsol": 3.88, "RPBE": 4.56}, "with zero-point energies": {"r²SCAN": 4.46, "r²SCAN+rVV10": 4.24, "PBEsol": 3.9, "RPBE": 4.58}}, "from HI, leaving H₂": {"static": {"r²SCAN": 4.51, "r²SCAN+rVV10": 4.28, "PBEsol": 3.97, "RPBE": 4.6}, "with zero-point energies": {"r²SCAN": 4.54, "r²SCAN+rVV10": 4.31, "PBEsol": 3.99, "RPBE": 4.62}}}, "binding energy, eV": {"static": {"r²SCAN": 6.68, "r²SCAN+rVV10": 6.79, "PBEsol": 6.49, "RPBE": 6.02}, "with zero-point energies": {"r²SCAN": 6.68, "r²SCAN+rVV10": 6.79, "PBEsol": 6.49, "RPBE": 6.02}}, "agreement": "r²SCAN, r²SCAN+rVV10, PBEsol and RPBE put the static binding energy from 6.02 to 6.79 eV, a spread of 12% of r²SCAN's value.", "log₁₀ of the vacancies per host atom that would trap half of the guests": {"100 °C": {"r²SCAN": -90.2, "r²SCAN+rVV10": -91.6, "PBEsol": -87.7, "RPBE": -81.2}, "400 °C": {"r²SCAN": -49.9, "r²SCAN+rVV10": -50.7, "PBEsol": -48.5, "RPBE": -44.9}, "800 °C": {"r²SCAN": -31.2, "r²SCAN+rVV10": -31.7, "PBEsol": -30.3, "RPBE": -28.1}}, "in r²SCAN": {"form": "The guest is on a site of Si, 0.17 Å from its centre.", "guest's nearest atoms' distances, Å": {"Ti": [2.6, 2.66, 2.66, 2.68, 2.68, 2.81, 2.88], "Si": [2.72, 2.72, 3.34]}, "guest's Bader charge, e": -1.03, "guest's Bader volume, Å³": 24.0, "quanta of the guest's vibrations, meV": [20, 21, 22], "relaxation volume, Å³": 12.2, "strain energy of the fixed cell, eV": 0.05, "atoms around the guest (x y z from it, Å)": "Ti 0.88 0.00 -2.44; Ti 1.82 1.92 0.24; Ti 1.82 -1.92 0.24; Ti -1.58 1.91 -1.01; Ti -1.58 -1.91 -1.01; Si -0.75 1.95 1.73; Si -0.75 -1.95 1.73; Ti 0.74 0.00 2.71; Ti -2.46 0.00 1.50; Si 3.21 0.00 -0.92; Si -3.36 0.00 -0.91"}}, "at the Ti vacancy": {"lone vacancy's formation energy, eV": {"r²SCAN": 3.41, "r²SCAN+rVV10": 3.51, "PBEsol": 3.43, "RPBE": 3.1}, "solution energy, with the making of the vacancy, eV": {"from I₂ gas": {"static": {"r²SCAN": 6.32, "r²SCAN+rVV10": 6.08, "PBEsol": 5.44, "RPBE": 6.06}, "with zero-point energies": {"r²SCAN": 6.34, "r²SCAN+rVV10": 6.11, "PBEsol": 5.47, "RPBE": 6.09}}, "from HI, leaving H₂": {"static": {"r²SCAN": 6.4, "r²SCAN+rVV10": 6.15, "PBEsol": 5.53, "RPBE": 6.1}, "with zero-point energies": {"r²SCAN": 6.42, "r²SCAN+rVV10": 6.17, "PBEsol": 5.55, "RPBE": 6.13}}}, "binding energy, eV": {"static": {"r²SCAN": 5.38, "r²SCAN+rVV10": 5.49, "PBEsol": 5.37, "RPBE": 5.06}, "with zero-point energies": {"r²SCAN": 5.38, "r²SCAN+rVV10": 5.49, "PBEsol": 5.37, "RPBE": 5.06}}, "agreement": "r²SCAN, r²SCAN+rVV10, PBEsol and RPBE put the static binding energy from 5.06 to 5.49 eV, a spread of 8% of r²SCAN's value.", "log₁₀ of the vacancies per host atom that would trap half of the guests": {"100 °C": {"r²SCAN": -72.6, "r²SCAN+rVV10": -74.1, "PBEsol": -72.5, "RPBE": -68.4}, "400 °C": {"r²SCAN": -40.2, "r²SCAN+rVV10": -41.0, "PBEsol": -40.1, "RPBE": -37.8}, "800 °C": {"r²SCAN": -25.1, "r²SCAN+rVV10": -25.6, "PBEsol": -25.1, "RPBE": -23.6}}, "in r²SCAN": {"form": "The guest lies 1.16 Å from the nearest site, which is one of Si. Sites with no atom of their own within 0.7 Å: Si (1.2 Å from the guest), Ti (1.4 Å from the guest). An atom of Si (2.5 Å from the guest) lies off the sites, or shares one.", "guest's nearest atoms' distances, Å": {"Si": [2.52, 3.06, 3.17, 3.17, 3.2, 3.2], "Ti": [2.65, 2.65, 2.71, 2.71]}, "guest's Bader charge, e": -0.69, "guest's Bader volume, Å³": 23.7, "quanta of the guest's vibrations, meV": [19, 20, 23], "relaxation volume, Å³": 14.1, "strain energy of the fixed cell, eV": 0.07, "atoms around the guest (x y z from it, Å)": "Si 1.21 0.00 2.21; Ti -1.85 1.90 0.01; Ti -1.85 -1.90 0.01; Ti 1.55 1.86 -1.23; Ti 1.55 -1.86 -1.23; Si 3.06 0.00 -0.09; Si -0.93 1.83 2.42; Si -0.93 -1.83 2.42; Si -0.89 1.76 -2.52; Si -0.89 -1.76 -2.52; Si 2.38 1.89 1.33; Si 2.38 -1.89 1.33"}}}, "notes_on_the_results": {"doubts": ["In the lowest interstitial at least one of the host's atoms has left its own site, which may take a high barrier. The values assume that such an atom stays near, though it may go off altogether and leave the guest with a vacancy. By the quicker settings, the guest in the undisturbed crystal lies about 2.0 eV higher, and would have a higher solution energy, a stronger binding to vacancies and perhaps a lower barrier, by up to that much.", "The fixed cell holds 0.32 eV of strain with the lowest interstitial, and in a larger one its energy would probably be lower by half of that or more."]}, "run_times": ["a perfect crystal, relaxed in r²SCAN in VASP, 4 runs (2 to 8 atoms): 74 to 1,187 s each on 32 vCPUs (AMD EPYC, Intel Xeon).", "a perfect crystal, relaxed in PBEsol in VASP, 3 runs (2 to 8 atoms): 35 to 664 s each on 32 vCPUs (AMD EPYC).", "a perfect crystal, relaxed in RPBE in VASP, 3 runs (2 to 8 atoms): 33 to 858 s each on 32 vCPUs (AMD EPYC, Intel Xeon).", "a perfect crystal, relaxed in r²SCAN+rVV10 in VASP, 3 runs (2 to 8 atoms): 77 to 810 s each on 32 vCPUs (AMD EPYC, Intel Xeon).", "a reference gas, relaxed in r²SCAN in VASP, with its vibrations, 3 runs (2 atoms): 191 to 381 s each on 16 vCPUs (AMD EPYC, Intel Xeon).", "a reference gas, relaxed in PBEsol in VASP, with its vibrations, 3 runs (2 atoms): 65 to 195 s each on 16 vCPUs (AMD EPYC).", "a reference gas, relaxed in RPBE in VASP, with its vibrations, 3 runs (2 atoms): 65 to 102 s each on 16 vCPUs (AMD EPYC).", "a reference gas, relaxed in r²SCAN+rVV10 in VASP, with its vibrations, 3 runs (2 atoms): 435 to 550 s each on 16 vCPUs (AMD EPYC, Intel Xeon).", "single points in r²SCAN and r²SCAN+rVV10 in VASP, with Bader charges by critic2, and r²SCAN's levels on the fine mesh, 12 runs (95 to 97 atoms): 2,287 to 9,850 s each on 32 vCPUs (AMD EPYC, Intel Xeon).", "a PBEsol single point in VASP, on the coarse mesh, 12 runs (95 to 97 atoms): 454 to 742 s each on 16 vCPUs (AMD EPYC, Intel Xeon).", "a RPBE single point in VASP, on the coarse mesh, 12 runs (95 to 97 atoms): 429 to 1,565 s each on 16 vCPUs (AMD EPYC, Intel Xeon).", "a search for forms and paths with the learned potential PET-MAD-S 1.6, which only proposes structures (97 atoms): 1,213 s on 8 vCPUs (AMD EPYC).", "a search for forms and paths with the learned potential PET-OMat-S 1.0, which only proposes structures (97 atoms): 546 s on 8 vCPUs (Intel Xeon).", "the choice of the next runs, with any further paths from the learned potential PET-MAD-S 1.6, 11 runs: 2 to 6 s each on 4 vCPUs (AMD EPYC, Intel Xeon).", "a r²SCAN single point in VASP, to screen a proposed structure, 81 runs (95 to 97 atoms): 360 to 1,160 s each on 16 vCPUs (AMD EPYC, Intel Xeon).", "a r²SCAN relaxation in VASP, with the guest's force constants, 9 runs (96 to 97 atoms): 1,136 to 1,792 s each on 32 vCPUs (AMD EPYC, Intel Xeon).", "a r²SCAN search for a saddle in VASP, with the guest's force constants and a descent to its ends, 4 runs (97 atoms): 2,760 to 11,665 s each on 32 vCPUs (AMD EPYC).", "PBEsol single points in VASP, with and without spin, 4 runs (96 to 97 atoms): 983 to 2,775 s each on 16 vCPUs (AMD EPYC, Intel Xeon).", "a search for single sites' forms with the learned potential PET-MAD-S 1.6, which only proposes structures, 2 runs (95 atoms): 378 to 454 s each on 4 vCPUs (AMD EPYC).", "a search for single sites' forms with the learned potential PET-OMat-S 1.0, which only proposes structures, 2 runs (95 atoms): 264 to 297 s each on 4 vCPUs (AMD EPYC).", "a r²SCAN relaxation in VASP, 2 runs (95 atoms): 628 to 1,103 s each on 32 vCPUs (AMD EPYC, Intel Xeon).", "a search for the guest's forms at a vacancy with the learned potential PET-MAD-S 1.6, which only proposes structures, 4 runs (96 atoms): 190 to 276 s each on 8 vCPUs (AMD EPYC, Intel Xeon).", "a search for the guest's forms at a vacancy with the learned potential PET-OMat-S 1.0, which only proposes structures, 2 runs (96 atoms): 152 to 184 s each on 8 vCPUs (AMD EPYC)."]}